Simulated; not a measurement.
{"reaction": "ScH2Cl + SiH4 → ScH3 + SiH3Cl", "what": "Exchange of ligands in the gas: Cl on Sc changes places with H on the Si of SiH4.", "about": "One reaction of two uncharged molecules in the gas. The first is a precursor for atomic layer or chemical vapour deposition, a fragment of one or the product of its earlier exchanges, and the other a co-reactant, etchant, by-product or radical that it may meet. Such reactions run where doses overlap, and are only analogues of those on a surface. The reaction was listed by rule, so the same pair may react faster in another way, and its molecules may never have been made. Each is taken as a monomer, though some, such as BH3 and many of Al's, dimerise. Formulas show which atoms are joined, and no multiple bonds.", "method": {"program": "PySCF 2.15.1, in Gaussian basis sets with density fitting. Elements beyond Kr have scalar-relativistic core potentials, and lighter ones no relativity.", "search": "The learned potential OrbMol-v2 searched each molecule's shapes, conformers and spins. It sought the path from random guesses with the bonds half made, and by drawing the free molecules together, and followed each saddle down on both sides. Isomers of one complex are taken to interconvert freely.", "structures": "The lowest few forms of each molecule and the lowest path's saddles were relaxed in ωB97X-D3(BJ), in def2-TZVP with def2-SVP on C and H. So were that path's intermediates, and the reactants' complex and the deepest one where the potential binds them by over 34 kJ/mol, in one whole spin. That functional also gave the harmonic vibrations (by finite differences), the dipoles, the Mayer bond orders and the Hirshfeld charges, whose free atoms are spherical, spin-restricted Hartree–Fock ones.", "energies": "Single points on those structures in def2-TZVPD, with no counterpoise correction. ωB97M-V is the main method, and each molecule has the spin that is lowest in it. Open shells are unrestricted, and so is a singlet saddle, pair's complex or molecule with a partly filled d shell, where ωB97X-D3(BJ) finds that lower. Those states were tested for stability only in that functional, from which the others start. The d⁰ molecules of Cr, Ru and Os were tested too, unless a doubt says otherwise, but are taken as open shells only where all four functionals prefer that by 8 kJ/mol or more, since exact exchange favours it. Other singlet molecules are restricted and untested. r²SCAN has no exact exchange, and usually puts barriers too low. Spin–orbit coupling is left out, but for the levels of free O, OH and halogen atoms, which are from separate first-order PBE0 runs in our DFT code.", "CCSD(T)": "On restricted Hartree–Fock orbitals with a frozen core, in def2-TZVPP, plus MP2's change on going to def2-QZVPP. It isn't extrapolated to a complete basis. Transition metals' outer s and p shells, and the d shells of Ga to Br and In to I, are correlated in these valence bases with no counterpoise correction, which overbinds their saddles and complexes (by up to 26 kJ/mol, or 39%, in a few tests in MP2).", "thermal_terms": "Ideal gases at 1 bar, of rigid rotors with unscaled harmonic vibrations, each in one conformer. The entropy of modes under about 100 cm⁻¹ is damped by Grimme's formula. All the methods share these terms.", "rates": "Transition-state theory from the free reactants over each saddle, with Eckart's tunnelling. That is in series with their meeting, as hard spheres 5 Å across, and with the products' parting, by detailed balance with such a meeting (or for a single product, with its falling apart at kT/h). They're forward rates, in the limit of high pressure, with any complex in a steady state. An error of 10 kJ/mol changes one eightfold at 300 °C. The shared entropies' error can be tenfold too, and isn't in the spread."}, "known_errors": ["Against measurements on small molecules, ωB97M-V missed three of our five marks. Its reaction enthalpies are off by 7 kJ/mol on average (8%) in 27 cases with no transition metal, which passed, and by 20 (24%) in 14 with one, which missed. Its 16 rates of abstraction are off threefold on average, which passed. Its 12 other rates are off twentyfold, and their changes between like cases by 106%, which missed. The worst are its only two of transition metals: Ti(NMe2)4 with NH3 is ten million times too slow, for no known reason, and Fe(CO)4 with H2, which changes spin, 20,000 times too fast. Its 20 activation energies are off by 7 kJ/mol (42%), which missed. In that order CCSD(T), which lacks that Ti case, is off by 6%, 16%, elevenfold, eightfold and 21%. Four more cases have no calculated rate. Nearly all the rates are of silanes and germanes, and none is of Mo, W, Ru, Rh or Ir, nor of an exchange between centres, a silylation, an addition to an oxo or a transfer of O.", "In 47 random cases with a rate, most of them small, a separate search from other random starts gave one over ten times higher in 1 (2%), by 300,000 times, and over ten times lower in 2.", "DFT refines only the potential's lowest saddle for a stage, unless that fails. "], "molecules": {"ScH2Cl": {"spin": "singlet", "reacting_bonds": ["Sc–Cl 2.29 Å, order 1.01"], "charges_e": ["Sc +0.72"], "dipole_D": 0.85, "symmetry_number": 2}, "SiH4": {"spin": "singlet", "reacting_bonds": ["Si–H 1.48 Å, order 0.96"], "charges_e": ["Si +0.29"], "dipole_D": 0.0, "symmetry_number": 12}, "ScH3": {"spin": "singlet", "reacting_bonds": ["Sc–H 1.82 Å, order 0.96"], "charges_e": ["Sc +0.73"], "dipole_D": 0.05, "symmetry_number": 6}, "SiH3Cl": {"spin": "singlet", "reacting_bonds": ["Si–Cl 2.05 Å, order 1.13"], "charges_e": ["Si +0.34"], "dipole_D": 1.34, "symmetry_number": 3}}, "reaction_enthalpy_at_298_K_kJ_mol": {"ωB97M-V": 141.0, "PW6B95-D3(BJ)": 147.4, "PBE0-D3(BJ)": 146.2, "r²SCAN-D4": 151.2, "CCSD(T)": 150.9, "range": "10.2 kJ/mol, 7% of their mean size", "signs": "agree"}, "of_which_zero_point_kJ_mol": -4.6, "reaction_entropy_at_298_K_J_mol_K": -0.9, "ωB97M-V_reaction_free_energy_at_1_bar_kJ_mol": {"100 °C": 141.4, "200 °C": 141.4, "300 °C": 141.4, "400 °C": 141.3}, "paths": [{"whole_spin": "singlet", "tries": 64, "path": "The lowest found. A lower one may exist.", "stages": [{"no_barrier": "On the potential the free products can fall together into the reactants' complex with no barrier. ωB97X-D3(BJ) single points at 19 places on that approach, from +0 to -208 kJ/mol over those molecules in their lowest spins, show none over 4 kJ/mol, though one between two of them wouldn't show, and that functional and basis tend to bind more than ωB97M-V does."}], "lowest_complexes_found": [{"what": "the reactants' complex", "enthalpy_over_the_free_reactants_at_298_K_kJ_mol": {"ωB97M-V": -30.9, "PW6B95-D3(BJ)": -39.9, "PBE0-D3(BJ)": -41.2, "r²SCAN-D4": -40.8, "range": "10.3 kJ/mol, 27% of their mean size", "signs": "agree"}, "entropy_at_298_K_J_mol_K": -124.7, "parting": ["Sc–Cl 2.30 Å, order 1.01", "Si–H 1.51 Å, order 0.78"], "forming": ["Sc–H 2.21 Å, order 0.17", "Si–Cl 4.51 Å, order 0.00"], "other_bonds_between_the_two": ["Sc–Si 2.80 Å, order 0.35", "Sc–H 2.29 Å, order 0.13", "H–Si 2.39 Å, order 0.14"], "charge_on_the_first_reactants_atoms_e": -0.17}]}], "rates": {"no_saddle": "The methods enter only by the reaction's free energy, so their agreement says nothing of the rate's error.", "°C": [100, 200, 300, 400], "log10_rate_constant_cm3_per_molecule_and_s": {"ωB97M-V": [-29.2, -24.9, -22.2, -20.2], "PW6B95-D3(BJ)": [-30.1, -25.6, -22.8, -20.7], "PBE0-D3(BJ)": [-29.9, -25.5, -22.6, -20.6], "r²SCAN-D4": [-30.6, -26.1, -23.1, -21.0], "CCSD(T)": [-30.5, -26.0, -23.1, -21.0], "range": [1.4, 1.2, 0.9, 0.8]}, "ωB97M-V_log10_chance_per_collision": [-19.8, -15.7, -12.9, -11.0], "ωB97M-V_limited_at_300_°C_by": "the products' parting, so this is only a ceiling, and the need to line up can make the real rate far lower"}, "run_times": ["search over shapes, conformers and spins, with the learned potential OrbMol-v2, 4 runs (4 to 5 atoms): 12 to 17 s each on 4 vCPUs (AMD EPYC, Intel Xeon).", "ωB97X-D3(BJ) relaxations and vibrations, and single points in four functionals, in PySCF, 4 runs (4 to 5 atoms): 22 to 90 s each on 4 vCPUs (AMD EPYC).", "search for a reaction's path, with the learned potential OrbMol-v2 (9 atoms): 79 s on 16 vCPUs (Intel Xeon).", "ωB97X-D3(BJ) single points along a path, in PySCF (9 atoms): 131 s on 8 vCPUs (AMD EPYC).", "ωB97X-D3(BJ) relaxation of a complex, its vibrations, and single points in four functionals, in PySCF (9 atoms): 159 s on 8 vCPUs (AMD EPYC).", "CCSD(T) in a triple-zeta basis, and MP2 in that and a quadruple-zeta one, in PySCF, 4 runs (4 to 5 atoms): 17 to 147 s each on 4 vCPUs (AMD EPYC)."]}